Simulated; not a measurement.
{"property": "ideal tensile strength", "host": "InP", "host_structure": "zinc-blende", "load": "tension along [1 1 1]", "guest": "Ge on 1 of 8 In sites", "cell": "In7GeP8", "series": ["The ideal strength of zinc-blende InP in tension along [1 1 1], with a guest on 1 of 8 In sites", "The ideal strength of zinc-blende InP in tension along [1 1 1], by its share of Ge on In sites"], "definition": "The crystal is stretched along [1 1 1], which is z, with its atoms and the other five stresses relaxed. The x axis is along [1 -1 0]. The guests form an ordered, neutral superlattice, whether or not so much would dissolve. Its planes of guests can set the peak, so a random solution's strength may be quite different. The ideal strength is the first peak of the true stress against the engineering strain, along a path that keeps the cell's periodicity and the symmetry that the load leaves. It is an upper bound for a crystal with no defects, and real ones usually fail far below it.", "method": "r²SCAN, PBEsol and RPBE each relaxed the crystal and followed its own path, in VASP 6.6.1 (a patched build), in a cell of 16 atoms with 216 k-points and Gaussian smearing of 0.1 eV. All values are from plane waves to 600 eV and the PAW datasets In_d_GW, Ge_d_GW and P_h. Stresses were corrected for the basis's Pulay stress. An optimiser of ours relaxed whatever the load's symmetry leaves free, until what was left should change the stress by about 1% or 0.02 GPa, though a point, even the peak, can be some 6% high where the crystal is about to give way. The highest point was then nudged, within that symmetry, and relaxed again more tightly. A fall of under 2% or 0.1 GPa isn't counted as a peak. The peak is the highest calculated point, so its strain can be off by half a step, and its stress can be about 2% low. HSE06 is a single point at r²SCAN's peak, on 8 k-points. Its stress is the slope of its energy along that path, with r²SCAN's change to the finer mesh added, so it only estimates its own peak. The runs had no spin, and at the highest stress a start from parallel moments found no lower state. With no load, the cell was also relaxed from a shake, which found nothing over 0.015 eV lower. It was then relaxed with each unlike bond of the guest pulled open by 1 Å, which found nothing over 0.01 eV lower. The pure host's path, on its own usual k-mesh, was tested near its highest stress, and further back if it was unstable there. The test took the phonons by finite displacements (Phonopy), at the 16 wavevectors of a supercell of 32 atoms with 54 k-points, and long waves in every direction from the elastic constants under that stress. It misses instabilities at other wavevectors, and any that has healed by that strain. Wavevectors are in the conventional cell's reciprocal vectors. Gaps are those on the k-mesh. There is no spin–orbit coupling, zero-point motion or temperature.", "known_errors": "Values of this sort haven't been checked against measurements. In a sample of cases, a finer k-mesh with less smearing moved most peaks by under 1%, but several metals' by up to 7%. Where a curve pauses, the mesh can also decide whether that pause counts as the first peak, and so change the value severalfold. Single points in a second code, our DFT code, on the same structures gave most peak stresses within 2%, and all over 1 GPa within 6%. Where PBEsol's peak was estimated in the same way as HSE06's, as a test, it missed that functional's own by 1% at the median, but by over 10% in a few cases. With free carriers the first slope is less certain than the peak. On the finer mesh with less smearing it rose by 6% with B in Si, though it didn't move with Si in AlN.", "peak_stress_GPa": {"r2SCAN": 11.6, "PBEsol": 11.8, "RPBE": 8.68, "HSE06": 11.8}, "agreement": "The methods span 3.12 GPa, or 28% of their mean size.", "strain_at_the_peak_percent": {"r2SCAN": 17.5, "PBEsol": 18.5, "RPBE": 16.3}, "how_the_path_ends": {"r2SCAN, PBEsol and RPBE": "The stress passes through a smooth peak."}, "earlier_instability": "Whether a distortion that the path forbids sets in earlier wasn't tested. In r²SCAN, in the pure host, no tested phonon or long wave is clearly unstable at a strain of 15.0%, where the stress is 99% of its highest.", "pure_host_peak_stress_on_the_same_k_points_GPa": {"r2SCAN": 12.6, "PBEsol": 12.5, "RPBE": 9.3}, "change_from_the_pure_host_percent": {"r2SCAN": -8.1, "PBEsol": -6.1, "RPBE": -6.6}, "agreement_on_the_change": "The methods agree on the sign. They span 2 percentage points, or 29% of their mean size.", "unstrained_crystal": {"space_group": "F-43m (216)", "conventional_cell_to_which_the_indices_refer_as_a_mean_over_the_supercell": {"r2SCAN": {"a_ang": 5.882}, "PBEsol": {"a_ang": 5.854}, "RPBE": {"a_ang": 5.995}}, "volume_that_the_guest_adds_good_to_about_1_r2SCAN_ang3": -5.1, "structure_r2SCAN": {"cell_ang": [[-4.159, -2.401, 6.792], [4.159, -2.401, 6.792], [0.0, 4.802, 6.792]], "atoms_ang": ["P 0.000 0.000 2.466", "In 0.000 2.398 3.398", "P 0.000 2.478 5.970", "In 2.077 -1.199 3.398", "P 2.146 -1.239 5.970", "In 2.077 1.199 6.790", "P 2.079 1.200 9.339", "In -2.077 -1.199 3.398", "P -2.146 -1.239 5.970", "In -2.077 1.199 6.790", "P -2.079 1.200 9.339", "In 0.000 -2.398 6.790", "P 0.000 -2.400 9.339", "In 0.000 0.000 10.188", "P 0.000 0.000 12.733", "Ge 0.000 0.000 0.000"]}}, "path_r2SCAN": {"columns": ["strain_percent", "stress_GPa", "energy_meV_per_atom", "volume_change_percent", "strain_along_x_percent", "strain_along_y_percent", "the_Ge–P_bond_that_stretches_most_ang", "gap_eV"], "rows": ["0.0 | 0.0 | 0.0 | 0.0 | 0.0 | 0.0 | 2.466 | 0.0", "1.0 | 0.85 | 0.7 | 0.4 | -0.3 | -0.3 | 2.481 | 0.0", "2.5 | 2.13 | 4.2 | 1.1 | -0.7 | -0.7 | 2.509 | 0.0", "5.0 | 4.33 | 16.8 | 2.3 | -1.3 | -1.3 | 2.572 | 0.0", "7.5 | 6.49 | 37.7 | 3.6 | -1.8 | -1.8 | 2.648 | 0.0", "10.0 | 8.44 | 66.2 | 5.1 | -2.2 | -2.2 | 2.74 | 0.0", "12.5 | 10.0 | 101.3 | 6.8 | -2.6 | -2.6 | 2.85 | 0.0", "15.0 | 11.1 | 141.2 | 8.8 | -2.7 | -2.7 | 2.989 | 0.0", "17.5 | 11.6 | 183.9 | 10.9 | -2.8 | -2.8 | 3.154 | 0.0", "20.0 | 11.3 | 227.1 | 13.3 | -2.8 | -2.8 | 3.332 | 0.0"]}, "path_PBEsol_strain_percent_and_stress_GPa": "0.0 0.0; 1.0 0.8; 2.5 2.05; 5.0 4.2; 7.5 6.33; 10.0 8.28; 12.5 9.9; 15.0 11.1; 17.5 11.7; 18.5 11.8; 20.0 11.6; 22.5 10.4", "path_RPBE_strain_percent_and_stress_GPa": "0.0 0.0; 1.0 0.8; 2.5 1.9; 5.0 3.75; 7.5 5.48; 10.0 6.96; 12.5 8.04; 15.0 8.63; 16.3 8.68; 17.5 8.65; 18.8 8.36; 20.0 7.85", "at_the_highest_stress_r2SCAN": {"space_group": "R3m (160)", "stresses_xx_yy_zz_yz_xz_xy_GPa_tension_positive": [0.0, 0.0, 11.6, 0.0, 0.0, 0.0], "bonds_in_the_cell_with_their_lengths_unstrained_and_here_ang": ["1 Ge–P: 2.47 to 3.15", "1 In–P: 2.55 to 3.00", "3 In–P: 2.57 to 2.91", "3 In–P: 2.55 to 2.87", "6 In–P: 2.57 to 2.63", "6 In–P: 2.55 to 2.58", "3 In–P: 2.55 to 2.56", "3 In–P: 2.55 to 2.55", "3 In–P: 2.57 to 2.53", "3 Ge–P: 2.47 to 2.43"], "structure": {"cell_ang": [[-4.041, -2.333, 7.98], [4.041, -2.333, 7.98], [0.0, 4.666, 7.98]], "atoms_ang": ["P 0.000 0.000 3.106", "In 0.000 2.340 4.056", "P 0.000 2.437 6.968", "In 2.027 -1.170 4.056", "P 2.111 -1.219 6.968", "In 2.052 1.185 8.032", "P 2.046 1.181 10.906", "In -2.027 -1.170 4.056", "P -2.111 -1.219 6.968", "In -2.052 1.185 8.032", "P -2.046 1.181 10.906", "In 0.000 -2.370 8.032", "P 0.000 -2.362 10.906", "In 0.000 0.000 11.879", "P 0.000 0.000 14.883", "Ge 0.000 0.000 -0.048"]}}, "gaps_there_on_HSE06's_mesh_eV": {"HSE06": 0.0, "r2SCAN": 0.0}, "run_times": ["r²SCAN relaxation of the crystal, in VASP, 2 runs (2 atoms): 41 to 186 s each on 16 vCPUs (AMD EPYC, Intel Xeon).", "r²SCAN relaxations of the crystal with its guest, in VASP (16 atoms): 1,061 s on 32 vCPUs (AMD EPYC).", "r²SCAN relaxation of the crystal, in VASP (16 atoms): 5,561 s on 32 vCPUs (AMD EPYC).", "r²SCAN relaxations along the path, in VASP, 4 runs (16 atoms): 713 to 1,568 s each on 32 vCPUs (AMD EPYC, Intel Xeon).", "r²SCAN relaxations along the path, in VASP, 3 runs (2 atoms): 285 to 1,299 s each on 16 vCPUs (AMD EPYC).", "r²SCAN phonons and stiffness of the unstrained crystal, in VASP (32 atoms): 2,566 s on 32 vCPUs (AMD EPYC).", "r²SCAN phonons and stiffness of the strained crystal, in VASP (32 atoms): 4,723 s on 32 vCPUs (AMD EPYC).", "r²SCAN single point at the peak, and a trial of moments, in VASP (16 atoms): 1,584 s on 32 vCPUs (AMD EPYC).", "HSE06 single point at the peak, in VASP (16 atoms): 2,509 s on 32 vCPUs (AMD EPYC).", "r²SCAN single point at the peak, in VASP (16 atoms): 65 s on 32 vCPUs (Intel Xeon).", "PBEsol relaxation of the crystal, in VASP (16 atoms): 238 s on 32 vCPUs (AMD EPYC).", "PBEsol relaxations along the path, in VASP, 3 runs (16 atoms): 486 to 1,428 s each on 32 vCPUs (AMD EPYC).", "PBEsol relaxation of the crystal, in VASP (2 atoms): 33 s on 16 vCPUs (AMD EPYC).", "PBEsol relaxations along the path, in VASP (2 atoms): 421 s on 16 vCPUs (AMD EPYC).", "RPBE relaxation of the crystal, in VASP (16 atoms): 306 s on 32 vCPUs (AMD EPYC).", "RPBE relaxations along the path, in VASP, 2 runs (16 atoms): 1,248 to 1,292 s each on 32 vCPUs (Intel Xeon).", "RPBE relaxation of the crystal, in VASP (2 atoms): 25 s on 16 vCPUs (Intel Xeon).", "RPBE relaxations along the path, in VASP (2 atoms): 306 s on 16 vCPUs (AMD EPYC)."]}